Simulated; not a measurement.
{"formula": "Sc7S", "space_group": "Cmcm", "property": "magnetic ground state among collinear orders", "method": {"name": "r²SCAN", "program": "dft", "known_error": "On metals with no moment on V to Ni or in an f shell in our tests, it told rightly whether a magnet has a net moment or is an antiferromagnet in 4 of 7, gave moments to 7 of 18 that have no magnetic order, and made weak magnets' moments several times too large. Its competing phases and elements may have used one too. Put on one zero, their energies agreed within 0.13 meV per atom in nine of ten, but about one magnetic run in fifty ended in another state."}, "notes": ["The moments are spins alone, and a site's is that within a sphere whose radius is about 0.4 of its atom's shortest bond.", "A label such as Sc1 counts that element's sites, in the structure's order.", "The polarisation is averaged over about 0.1 eV."], "caution": "Some of these results are doubtful; see the notes after them.", "structure": {"cell": {"a": 3.516, "b": 11.473, "c": 17.849}, "sites": [["Sc", "4c", 0, 0.0346, 0.25], ["Sc", "8f", 0, 0.1446, 0.0153], ["Sc", "8f", 0, 0.2522, 0.6558], ["Sc", "8f", 0, 0.476, 0.1101], ["S", "4c", 0, 0.3558, 0.25]], "relaxed_in": "r²SCAN", "starting_structure": "a guess, made by putting other elements into a known structure and scaling its cell"}, "values": {"magnetic_order": "ferromagnetic", "kind_of_order_is_decided_in_this_method": false, "net_moment_μB_per_formula_unit": 1.78, "magnetisation_T": 0.12, "site_moments_μB": {"Sc1": 0.23, "Sc2": [0.02, -0.02], "Sc3": [0.31, 0.0], "Sc4": [0.3, 0.12]}, "spin_polarisation_at_fermi_level_percent": 15, "list_of_orders": [{"order": "spins opposed in all of the Sc4–Sc4 pairs at 3.96 Å (0.3 μB on only 2/5 of the Sc)", "energy_meV_per_magnetic_atom": -2.2}, {"order": "parallel spins", "energy_meV_per_magnetic_atom": -2.2}, {"order": "spins opposed in all of the Sc1–Sc3 pairs at 3.45 Å, all at 5.11 Å and half of the Sc1–Sc4 pairs at 6.65 Å", "energy_meV_per_magnetic_atom": 0.1}]}, "ground_state": {"method": "r²SCAN", "program": "dft", "energy_above_hull_meV_per_atom": 58}, "notes_on_the_results": {"notes": ["By their coarse meshes of k-points, the list's energies can be several meV off.", "The magnetic order is undecided, since the lowest states are too close to rank with confidence. One of them has opposed spins and no net moment, and the values are for another. DFT often gives a metal weak moments that the real one lacks, so this one's may not be real.", "This is the lowest state found from 21 collinear starts. The list's distances and energies, per magnetic atom, are from rougher runs with fewer k-points, on the structure relaxed from parallel spins. With the two compared states relaxed and with the full k-points, the best other state lies 0.3 meV per magnetic atom higher. The list leaves out further states, from +0.1 up. The atoms that count as magnetic here are 3/7 of the Sc.", "In its magnetic order, a distortion shifts atoms by up to 0.02 Å, which is averaged out in the structure that is given. Before that averaging, half of Sc4 has 1 S at 2.87 Å and half has 1 S at 2.83 Å."]}}